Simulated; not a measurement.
{"material": "amorphous Si₆₆Y₃₄ oxide", "family": "silicate, aluminate and oxynitride glasses", "design": {"Al": 0, "Mg": 0, "Sr": 0, "La": 0, "Y": 34, "Sc": 0, "Ta": 0, "Ti": 0, "nitrogen": 0}, "nominal_atomic_percent": {"Si": 23.32, "Y": 12.01, "O": 64.66}, "method": "One small cell of this glass, which a learned potential quenched from the melt. r²SCAN in the DFT code relaxed the atoms without spin, in a cell whose volume the potential had set, and HSE06 was run on the result. A gap lies between a cell's highest filled and lowest empty levels at Γ, so tail and defect states count. The formation energy is from the elements' crystals and O₂ and N₂ molecules, with no correction. The quench is many orders of magnitude faster than any real melt's, and the glass has no hydrogen or pores, so a deposited film may be denser or lighter. This composition may crystallise or unmix when it is really melted.", "check_against_measurements": "None of these values has been checked against measurements.", "atoms_in_the_cell": {"O": 53, "Si": 19, "Y": 10}, "shows_crystalline_order": false, "formation_energy_ev_per_atom": -3.21, "r2scan_gap_ev": 4.682, "hse06_gap_ev": 5.757, "relaxation": {"converged": true, "steps": 7, "energy_change_ev": -0.12, "largest_force_left_ev_per_angstrom": 0.021}, "structure_from_the_learned_potential": {"cubic_cell_side_angstrom": 10.487, "positions_angstrom": {"O": [[6.979, 1.657, 7.521], [6.454, 6.323, 7.739], [1.811, 8.526, 6.118], [3.623, 4.418, 2.424], [8.614, 10.285, 9.676], [0.522, 6.322, 5.071], [8.255, 8.933, 5.814], [2.557, 7.086, 9.903], [3.297, 4.555, 9.063], [3.146, 1.479, 4.597], [8.703, 3.849, 1.565], [7.025, 3.779, 5.933], [2.914, 7.299, 2.106], [8.074, 1.71, 4.956], [1.407, 6.042, 7.895], [9.082, 5.654, 7.656], [3.892, 0.449, 0.355], [9.182, 4.622, 4.424], [5.58, 10.399, 8.853], [4.709, 8.476, 0.072], [1.973, 0.083, 9.052], [1.787, 3.048, 7.558], [0.907, 1.578, 3.033], [3.626, 6.722, 5.074], [5.266, 6.303, 1.459], [0.333, 5.778, 2.595], [4.99, 8.699, 2.583], [4.121, 8.265, 7.192], [8.09, 7.834, 8.835], [7.374, 9.257, 3.313], [3.931, 4.223, 6.467], [7.562, 2.226, 10.421], [0.112, 9.454, 3.174], [7.656, 5.056, 9.84], [6.359, 7.476, 5.171], [5.923, 4.798, 3.632], [4.354, 2.26, 8.203], [0.784, 0.936, 5.624], [9.45, 0.849, 1.498], [6.114, 3.869, 1.26], [1.033, 5.188, 10.485], [6.304, 10.373, 1.093], [8.796, 7.199, 3.836], [1.963, 2.189, 0.33], [10.035, 2.105, 9.818], [3.79, 9.398, 4.768], [10.18, 9.476, 7.733], [10.47, 8.249, 9.931], [1.416, 3.52, 4.689], [5.431, 0.587, 3.611], [5.038, 0.486, 6.313], [1.432, 10.218, 1.121], [9.352, 2.749, 7.046]], "Si": [[5.457, 1.187, 7.743], [2.089, 5.624, 9.311], [1.555, 1.913, 4.554], [5.158, 10.049, 10.444], [3.343, 3.523, 7.777], [7.882, 2.465, 6.386], [2.326, 0.673, 0.059], [4.382, 7.662, 1.508], [9.328, 8.943, 9.043], [0.321, 0.238, 2.235], [7.526, 3.807, 0.427], [6.054, 9.889, 2.648], [7.652, 8.174, 4.499], [5.146, 4.842, 2.182], [4.33, 0.416, 4.816], [9.881, 5.977, 3.944], [8.853, 1.214, 10.472], [3.364, 8.168, 5.74], [7.858, 6.096, 8.545]], "Y": [[7.636, 3.366, 3.651], [0.151, 4.64, 6.609], [6.327, 8.483, 7.251], [2.385, 5.426, 3.869], [0.441, 1.392, 7.9], [1.854, 8.408, 8.317], [5.584, 5.413, 5.8], [10.409, 9.329, 5.373], [0.449, 3.435, 1.085], [1.029, 7.339, 1.114]]}}, "structure_relaxed_by_dft": {"cubic_cell_side_angstrom": 10.487, "positions_angstrom": {"O": [[6.971, 1.658, 7.513], [6.464, 6.34, 7.75], [1.83, 8.471, 6.166], [3.594, 4.436, 2.425], [8.658, 10.307, 9.693], [0.489, 6.341, 5.052], [8.32, 8.877, 5.782], [2.571, 7.055, 9.899], [3.324, 4.544, 9.032], [3.161, 1.502, 4.615], [8.705, 3.859, 1.554], [7.021, 3.801, 5.95], [2.9, 7.333, 2.072], [8.036, 1.724, 4.949], [1.438, 6.038, 7.872], [9.079, 5.65, 7.714], [3.884, 0.491, 0.38], [9.196, 4.586, 4.426], [5.568, 10.419, 8.869], [4.697, 8.507, 0.076], [1.967, 0.123, 9.075], [1.763, 3.066, 7.56], [0.91, 1.605, 3.051], [3.631, 6.723, 5.054], [5.234, 6.276, 1.4], [0.356, 5.706, 2.597], [5.032, 8.621, 2.595], [4.18, 8.245, 7.157], [8.104, 7.852, 8.85], [7.398, 9.268, 3.321], [3.884, 4.234, 6.416], [7.565, 2.233, 10.41], [0.08, 9.504, 3.206], [7.612, 5.059, 9.857], [6.364, 7.495, 5.169], [5.89, 4.833, 3.629], [4.328, 2.256, 8.145], [0.804, 0.907, 5.629], [9.451, 0.9, 1.515], [6.11, 3.84, 1.3], [1.041, 5.169, 10.433], [6.283, 10.362, 1.114], [8.763, 7.136, 3.774], [2.003, 2.259, 0.334], [10.057, 2.116, 9.824], [3.73, 9.396, 4.754], [10.184, 9.486, 7.74], [0.013, 8.262, 9.939], [1.405, 3.506, 4.751], [5.419, 0.541, 3.617], [5.05, 0.464, 6.303], [1.412, 10.288, 1.128], [9.342, 2.748, 7.029]], "Si": [[5.446, 1.187, 7.727], [2.122, 5.609, 9.273], [1.561, 1.909, 4.573], [5.133, 10.078, 10.457], [3.327, 3.529, 7.738], [7.872, 2.475, 6.373], [2.31, 0.733, 0.071], [4.378, 7.647, 1.486], [9.351, 8.953, 9.062], [0.316, 0.27, 2.255], [7.511, 3.811, 0.447], [6.049, 9.849, 2.663], [7.672, 8.149, 4.476], [5.122, 4.844, 2.177], [4.316, 0.398, 4.821], [9.876, 5.942, 3.926], [8.873, 1.245, 10.479], [3.376, 8.156, 5.741], [7.85, 6.098, 8.575]], "Y": [[7.608, 3.379, 3.647], [0.124, 4.656, 6.615], [6.377, 8.477, 7.227], [2.392, 5.372, 3.935], [0.434, 1.399, 7.883], [1.861, 8.424, 8.354], [5.572, 5.417, 5.807], [10.463, 9.296, 5.377], [0.461, 3.457, 1.093], [1.036, 7.228, 1.079]]}}, "run_times": ["a learned potential's quench at 7 K/ps in LAMMPS, 4 melts to a run, 4 runs (399 atoms): 4,053 to 4,132 s each on 4 vCPUs (AMD EPYC).", "a learned potential's quench of 6 small cells in LAMMPS (82 atoms): 306 s on 4 vCPUs (AMD EPYC).", "r²SCAN relaxation, 6 runs (82 atoms): 29 to 74 s each on 16 vCPUs (AMD EPYC, Intel Xeon).", "r²SCAN single point, 6 runs (82 atoms): 5 to 11 s each on 16 vCPUs (AMD EPYC, Intel Xeon).", "HSE06 single point, 6 runs (82 atoms): 17 to 32 s each on 16 vCPUs (AMD EPYC)."]}